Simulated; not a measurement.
{"series": "Ordered monolayers: R–SH → RS* + ½ H₂; bare Rh(111); 2.68 molecules per nm²", "what_changes": "the tail", "about": "These values are gathered from the members' own records, and the series may have further members that aren't given here. A pair of members is compared in the methods that have both. The methods disagree on it if two put it in opposite orders, each by more than any stated margin, and it's otherwise too close to tell if one is within that margin. Signs are counted likewise. A percentage is null where the mean size is within the margin. Agreement between methods doesn't show that they're right.", "quantities": [{"quantity": "the energy of the equation, per molecule, in eV", "methods_and_checks": ["Plane-wave PAW DFT in VASP 6.6.1, at 0 K with no vibrations. rev-vdW-DF2 relaxed the structures, and r²SCAN+rVV10, optB88-vdW and BEEF-vdW are single points on those. These calculations missed our marks against measured monolayers, as their changes of work function are off by 69 to 87%, mostly too negative, and their energies are unchecked. A second, harder search of 55 random layers found a packing over 0.1 eV lower for 3 of them, by up to 0.3 eV (16%). It moved their changes of work function, which depend strongly on the packing, by about 0.14 eV (12%) on average, and by up to 1.6 eV."], "members": [{"member": "R = 1H,1H,2H,2H-perfluorohexyl", "rev-vdW-DF2": -2.42, "r²SCAN+rVV10": -2.7, "optB88-vdW": -2.61, "BEEF-vdW": -2.02}, {"member": "R = pentafluorophenyl", "note": "A ring has leant over, and binds the metal through its own carbons, so its values are unlike an upright layer's, which in BEEF-vdW is often the lower.", "rev-vdW-DF2": -2.77, "r²SCAN+rVV10": -3.19, "optB88-vdW": -2.68, "BEEF-vdW": -1.87}, {"member": "R = 1H,1H,2H,2H-perfluorodecyl", "rev-vdW-DF2": -2.65, "r²SCAN+rVV10": -3.01, "optB88-vdW": -3.06, "BEEF-vdW": -2.43}], "agreement": {"margin": 0.1, "all methods": {"on_each_member's_sign": {"agree": 3, "disagree": 0}, "on_each_pair's_order": {"agree": 1, "disagree": 2}}, "r²SCAN+rVV10 against rev-vdW-DF2": {"on_each_member's_sign": {"agree": 3, "disagree": 0}, "on_each_pair's_order": {"agree": 3, "disagree": 0}, "mean_difference": -0.353, "mean_absolute_difference_as_percent_of_the_mean_size": 13.5, "mean_absolute_difference_in_changes_between_members_as_percent_of_their_mean_size": 40.0}, "optB88-vdW against rev-vdW-DF2": {"on_each_member's_sign": {"agree": 3, "disagree": 0}, "on_each_pair's_order": {"agree": 1, "disagree": 1, "too_close_to_tell": 1}, "mean_difference": -0.17, "mean_absolute_difference_as_percent_of_the_mean_size": 8.8, "mean_absolute_difference_in_changes_between_members_as_percent_of_their_mean_size": 142.9}, "BEEF-vdW against rev-vdW-DF2": {"on_each_member's_sign": {"agree": 3, "disagree": 0}, "on_each_pair's_order": {"agree": 1, "disagree": 2}, "mean_difference": 0.507, "mean_absolute_difference_as_percent_of_the_mean_size": 19.4, "mean_absolute_difference_in_changes_between_members_as_percent_of_their_mean_size": 194.3}}}, {"quantity": "the change of work function, in eV", "methods_and_checks": ["Plane-wave PAW DFT in VASP 6.6.1, at 0 K with no vibrations. rev-vdW-DF2 relaxed the structures, and r²SCAN+rVV10, optB88-vdW and BEEF-vdW are single points on those. These calculations missed our marks against measured monolayers, as their changes of work function are off by 69 to 87%, mostly too negative, and their energies are unchecked. A second, harder search of 55 random layers found a packing over 0.1 eV lower for 3 of them, by up to 0.3 eV (16%). It moved their changes of work function, which depend strongly on the packing, by about 0.14 eV (12%) on average, and by up to 1.6 eV."], "members": [{"member": "R = 1H,1H,2H,2H-perfluorohexyl", "rev-vdW-DF2": -0.31, "r²SCAN+rVV10": -0.25, "optB88-vdW": -0.27, "BEEF-vdW": -0.14}, {"member": "R = pentafluorophenyl", "note": "A ring has leant over, and binds the metal through its own carbons, so its values are unlike an upright layer's, which in BEEF-vdW is often the lower.", "rev-vdW-DF2": 0.05, "r²SCAN+rVV10": 0.1, "optB88-vdW": 0.12, "BEEF-vdW": 0.28}, {"member": "R = 1H,1H,2H,2H-perfluorodecyl", "rev-vdW-DF2": -0.23, "r²SCAN+rVV10": -0.18, "optB88-vdW": -0.19, "BEEF-vdW": -0.08}], "agreement": {"margin": 0.3, "all methods": {"on_each_member's_sign": {"agree": 0, "disagree": 0, "too_close_to_tell": 3}, "on_each_pair's_order": {"agree": 1, "disagree": 0, "too_close_to_tell": 2}}, "r²SCAN+rVV10 against rev-vdW-DF2": {"on_each_member's_sign": {"agree": 0, "disagree": 0, "too_close_to_tell": 3}, "on_each_pair's_order": {"agree": 1, "disagree": 0, "too_close_to_tell": 2}, "mean_difference": 0.0533, "mean_absolute_difference_as_percent_of_the_mean_size": null, "mean_absolute_difference_in_changes_between_members_as_percent_of_their_mean_size": null}, "optB88-vdW against rev-vdW-DF2": {"on_each_member's_sign": {"agree": 0, "disagree": 0, "too_close_to_tell": 3}, "on_each_pair's_order": {"agree": 1, "disagree": 0, "too_close_to_tell": 2}, "mean_difference": 0.05, "mean_absolute_difference_as_percent_of_the_mean_size": null, "mean_absolute_difference_in_changes_between_members_as_percent_of_their_mean_size": null}, "BEEF-vdW against rev-vdW-DF2": {"on_each_member's_sign": {"agree": 0, "disagree": 0, "too_close_to_tell": 3}, "on_each_pair's_order": {"agree": 1, "disagree": 0, "too_close_to_tell": 2}, "mean_difference": 0.183, "mean_absolute_difference_as_percent_of_the_mean_size": null, "mean_absolute_difference_in_changes_between_members_as_percent_of_their_mean_size": null}}}]}